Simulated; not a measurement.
{"formula": "Ti3Ir2Si3", "space_group": "Cmcm", "property": "orbital make-up of the electronic states", "method": {"name": "r²SCAN, with Löwdin's projections of the states", "program": "our DFT code", "known_error": "In our tests on 61 crystals, our DFT code and VASP agreed within 0.05 eV on a centre and 1 point on a share nine times in ten, but another choice of orbitals often changes a share by 10 to 60% of itself, and typically moves a centre by 0.1 eV, or by 0.3 for an early metal's d and 0.7 for a metal's p."}, "notes": ["Our DFT code projects the states on free atoms' orbitals, made orthogonal by Löwdin's method, and our own script averages over energy, so counts and shares are approximate.", "A shell's centre is the mean energy of the middle 80% of its filled states, over all its element's atoms, and its marks are the means around their 10% and 90% points. Its count includes its share of the bonds, so a formally empty shell has one too.", "Energies are from the Fermi level, and states are counted down to −12 eV, or −17 for Ti 3d and Si 3p. A shell may have gaps between its marks, so its centre is a mean and needn't be a level. Weight in a distant band can pull a mark far out, and the centre too.", "Densities of states are of both spins, and are converged to about 5%, except beside narrow peaks and in dips. Those at the Fermi level are averaged over about 0.1 eV, so beside a steep edge they take in its tail.", "The rest of the states lies in shells that aren't named, such as most elements' outer s, or in no orbital, as between the atoms. Most metals' empty p shells aren't projected on, so their neighbours' counts and shares take in part of that weight.", "These states are calculated without spin–orbit coupling, which would split Ir 5d."], "structure": {"cell": {"a": 3.815, "b": 10.032, "c": 12.389}, "sites": [["Ti", "4c", 0, 0.1477, 0.25], ["Ti", "8f", 0, 0.4329, 0.116], ["Ir", "8f", 0, 0.2751, 0.587], ["Si", "4c", 0, 0.8569, 0.25], ["Si", "8f", 0, 0.1003, 0.0454]], "relaxed_in": "r²SCAN", "starting_structure": "a guess, made by putting other elements into a known structure and scaling its cell"}, "values": {"filled_shells": {"Ti 3d": {"electrons_per_atom": 2.9, "centre_eV": -1.91, "lower_mark_eV": -5.6, "upper_mark_eV": -0.2}, "Ir 5d": {"electrons_per_atom": 8.1, "centre_eV": -3.83, "lower_mark_eV": -6.4, "upper_mark_eV": -1.4}, "Si 3p": {"electrons_per_atom": 3.0, "centre_eV": -4.2, "lower_mark_eV": -7.4, "upper_mark_eV": -1.3}}, "states_at_the_fermi_level_per_eV_per_atom": 0.6, "mean_states_per_eV_per_atom_in_ranges_from_the_fermi_level": {"−1.5 to 0 eV": 0.62, "−0.3 to 0 eV": 0.65, "0 to 0.3 eV": 0.59, "0 to 1.5 eV": 0.69}, "shares_at_the_fermi_level_percent": {"Ti 3d": 70, "Ir 5d": 17, "Si 3p": 7, "the rest": 6}, "states_at_the_fermi_level_per_eV_per_atom_of_its_element": {"Ti 3d": 1.11, "Ir 5d": 0.4, "Si 3p": 0.12}}, "ground_state": {"method": "r²SCAN", "program": "our DFT code", "energy_above_hull_meV_per_atom": 82, "magnetic_order": "none"}, "notes_on_the_results": {"notes": ["Within 1.5 eV of the Fermi level the density of states, per eV and atom and averaged over about 0.1 eV, is highest (1.45) at the upper end of that range. Within 1.5 eV of the Fermi level it is lowest (0.48) at +0.85 eV."]}, "run_times": {"this_property": ["Our DFT code, r²SCAN single point with density of states (16 atoms, 300 k-points, 1,944-point k-mesh for the density of states): 78 s on 16 vCPUs (Intel Xeon)."]}}